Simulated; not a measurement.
{"material": "P-31m SrSb₂O₆(10-11) on F-43m BN(110)", "family": "junctions of semiconductors and insulators", "design": {"substrate": "BN F-43m", "film": "SrSb2O6", "fit": 1}, "method": "One abrupt interface between two stoichiometric slabs in vacuum, at 0 K, with the film strained to the substrate. Indices are on the axes of each space group's standard setting. Each crystal was relaxed beforehand in r²SCAN+rVV10 in VASP. The learned potential PET-MAD ranked its faces and endings, and with D3 chose the arrangement, and but for magnetic metals and some other magnets set the film's thinning and inner displacements and each slab's far face, which DFT holds as they are. r²SCAN+rVV10 in our DFT code (PAW, 480 eV, dipole correction) relaxed up to 6 Å on each side of the interface, and the same atoms of each slab alone, for up to three pairs of endings. The values are those of the pair with the highest work of separation less the cost of its two cuts, which is the potential's less what the bare slabs gain in DFT. Band edges are those of the unstrained bulk crystals in HSE06, plus any spin–orbit shift from r²SCAN in VASP, lined up by the atoms' potentials in each slab's middle, and followed to the interface along any field there.", "check_against_measurements": {"summary": "The valence offsets were compared with published measurements on 103 pairs, whatever face was measured, and the conduction offsets on 40, many of them derived from measured gaps. They were 0.91 and 0.93 eV off (root mean square). Half of the valence offsets were within 0.38 eV, but 19 missed by over 1 eV, and the worst by 3.9 eV. Sorted afterwards, those with a face that is said to be made neutral by a partly filled plane, or with a warning of a field, did no better than predicting no change, and those with a gap of over 6 eV were about 1.2 eV off. The work and the dipole are unchecked. About a fifth of the library was added after this comparison: most of its magnets, ordered alloys and semimetals, every crystal of over 24 atoms, and those with Pr, Nd or a noble gas.", "properties": {"valence offset": {"bar": "missed, with a mean error in a change of 0.92 eV, against a bar of 0.35 and 1.76 for predicting no change", "least_change_taken_as_resolved": "0.95 eV"}, "conduction offset": {"bar": "missed, with a mean error in a change of 0.70 eV, against a bar of 0.35 and 1.42 for predicting no change", "least_change_taken_as_resolved": "0.95 eV"}}}, "known_limit": "Our DFT code often warns that a k-mesh, which is shifted off Γ, lacks the crystal's symmetry. For 107 bulk crystals with that warning, the HSE06 gaps were within 0.1 eV of VASP's. Its effect on the slabs is untested.", "warnings": ["Nothing tests how far the two crystals would react in time, or whether this interface could be grown. Other faces, endings or oxygen contents can give very different values."], "substrate": {"formula": "BN", "space_group": "F-43m", "lattice_lengths_A": [3.611, 3.611, 3.611], "face": "(110)", "cells_in_the_ending": 1, "outer_planes_before_relaxing": "BN, BN at 1.3 Å, BN at 2.6 Å", "on_the_relaxed_bare_face": "each element's outermost atom lies at a depth of 0.0 Å for N and 0.2 Å for B", "hse06_gap_eV": 5.79, "r2scan_rvv10_gap_without_spin_orbit_coupling_eV": 4.96, "spin_orbit_coupling_included": false, "bare_ionisation_energy_eV": 7.96, "bare_electron_affinity_eV": 2.17}, "film": {"formula": "SrSb2O6", "space_group": "P-31m", "lattice_lengths_A": [5.286, 5.286, 5.347], "face": "(10-11)", "cells_in_the_ending": 1, "outer_planes_before_relaxing": "O₂, SbO at 0.7 Å, SrO at 1.3 Å, Sb at 1.7 Å", "on_the_relaxed_bare_face": "each element's outermost atom lies at a depth of 0.0 Å for O, 0.7 Å for Sb and 1.1 Å for Sr", "note": "The lattice lengths are the unstrained crystal's, and the bare levels the strained film's.", "hse06_gap_eV": 4.86, "r2scan_rvv10_gap_without_spin_orbit_coupling_eV": 3.7, "spin_orbit_coupling_included": true, "bare_ionisation_energy_eV": 8.74, "bare_electron_affinity_eV": 3.89}, "fit": "1 cell of SrSb₂O₆(10-11) on 4 of BN(110), with [1-210] along [1-10], in 36.9 Å² and 142 atoms; the film is strained by +2.6% and −3.4% in the plane and +0.9% along its normal", "values": {"valence_offset_eV": -2.26, "conduction_offset_eV": -3.2, "work_of_separation_J_per_m2": 1.64, "shortest_distance_across_A": 1.51, "interface_dipole_eV": -1.48, "alignment": "staggered (type II), with the lower conduction edge in SrSb₂O₆ and the higher valence edge in BN"}, "standard_errors": {}, "definitions": {"valence_offset_eV": "The film's valence edge less the substrate's.", "conduction_offset_eV": "The film's conduction edge less the substrate's.", "work_of_separation_J_per_m2": "The energy to part the interface into two relaxed slabs, with the film still strained.", "shortest_distance_across_A": "The shortest distance between an atom of the substrate and one of the film.", "interface_dipole_eV": "How far joining raises the film's levels against the substrate's, from where a common vacuum level puts them."}, "search": ["the learned potential PET-MAD, with D3's dispersion, relaxed 32 placings, and has a work of separation of 1.76 J/m² for this one", "BN ends, before relaxing and in one cell of its face, in BN, BN at 1.3 Å, BN at 2.6 Å", "SrSb₂O₆ ends, before relaxing and in one cell of its face, in O₂, SbO at 0.7 Å, SrO at 1.3 Å, Sb at 1.7 Å"], "other_endings": [], "bonding": "shortest distance across 1.51 Å (O–B, the film's atom first); contacts within 1.17 times their covalent radii and 0.7 Å of both atoms' shortest: O–B 5.4 per nm² at 1.51–1.64 Å, Sb–N 2.7 per nm² at 2.05 Å, Sr–N 2.7 per nm² at 2.63 Å", "structure": {"cell_A": [[-5.106, 0.0, 0.0], [-2.553, -7.221, 0.0], [0.0, 0.0, 48.0]], "symbols": "B N B N B N B N B N B N B N B N B N B N B N B N B N B N B N B N B N B N B N B N B N B N B N B N B N B N B N B N B N B N B N B N B N B N B N B N B N B N B N B N B N B N B N B N O O Sb O Sr O Sb O O O O Sb O Sr O Sb O O O O Sb O Sr O Sb O O O O Sb O Sr O Sb O O O O Sb O Sr O Sb O O O O Sb O Sr O Sb O O", "substrate_atoms": 88, "positions_from_the_learned_potential_A": [[-5.11, -0.19, 7.26], [-3.83, -0.85, 7.04], [-3.83, -1.81, 8.26], [-5.11, -2.69, 8.28], [-5.11, -3.61, 9.6], [-3.83, -0.9, 9.59], [-3.83, -1.81, 10.86], [-5.11, -2.71, 10.86], [-5.11, -0.0, 12.13], [-3.83, -0.9, 12.13], [-3.83, -1.81, 13.41], [-5.11, -2.71, 13.41], [-5.11, -3.61, 14.69], [-3.83, -0.9, 14.69], [-3.83, -1.81, 15.96], [-5.11, -2.71, 15.96], [-5.1, -3.63, 17.22], [-3.83, -0.9, 17.22], [-3.82, -1.82, 18.53], [-5.11, -2.73, 18.52], [-5.12, -3.83, 19.6], [-3.83, -0.84, 19.71], [-2.55, -0.19, 7.26], [-1.28, -0.85, 7.04], [-1.28, -1.81, 8.26], [-2.55, -2.69, 8.28], [-2.55, -3.61, 9.6], [-1.28, -0.9, 9.59], [-1.28, -1.81, 10.86], [-2.55, -2.71, 10.86], [-2.55, -0.0, 12.13], [-1.28, -0.9, 12.13], [-1.28, -1.81, 13.41], [-2.55, -2.71, 13.41], [-2.55, -3.61, 14.69], [-1.28, -0.9, 14.69], [-1.28, -1.81, 15.96], [-2.55, -2.71, 15.96], [-2.56, -3.62, 17.24], [-1.28, -0.91, 17.23], [-1.28, -1.87, 18.48], [-2.56, -2.7, 18.52], [-2.61, -3.66, 19.83], [-1.22, -0.91, 19.67], [-5.11, -3.8, 7.26], [-3.83, -4.46, 7.04], [-3.83, -5.42, 8.26], [-5.11, -6.3, 8.28], [-2.55, -0.0, 9.6], [-3.83, -4.51, 9.59], [-3.83, -5.42, 10.86], [-5.11, -6.32, 10.86], [-5.11, -3.61, 12.13], [-3.83, -4.51, 12.13], [-3.83, -5.42, 13.41], [-5.11, -6.32, 13.41], [-2.55, 0.0, 14.69], [-3.83, -4.51, 14.69], [-3.83, -5.42, 15.96], [-5.11, -6.32, 15.96], [-5.11, -7.21, 17.25], [-3.83, -4.52, 17.22], [-3.84, -5.4, 18.56], [-5.1, -6.3, 18.55], [-2.54, -0.04, 19.81], [-3.85, -4.48, 19.76], [-2.55, -3.8, 7.26], [-6.38, -4.46, 7.04], [-6.38, -5.42, 8.26], [-2.55, -6.3, 8.28], [-5.11, -0.0, 9.6], [-6.38, -4.51, 9.59], [-6.38, -5.42, 10.86], [-2.55, -6.32, 10.86], [-2.55, -3.61, 12.13], [-6.38, -4.51, 12.13], [-6.38, -5.42, 13.41], [-2.55, -6.32, 13.41], [-5.11, 0.0, 14.69], [-6.38, -4.51, 14.69], [-6.38, -5.42, 15.96], [-2.55, -6.32, 15.96], [-5.1, -0.0, 17.2], [-6.38, -4.52, 17.23], [-6.39, -5.4, 18.55], [-2.56, -6.29, 18.51], [-5.04, -0.19, 19.46], [-6.41, -4.49, 19.79], [-5.02, -2.46, 40.96], [-6.11, -5.23, 40.88], [-1.42, -3.52, 40.26], [-2.38, -1.73, 40.2], [-4.14, -6.42, 39.88], [-3.14, -4.09, 39.47], [-4.03, -2.29, 39.26], [-4.65, -0.43, 38.85], [-5.61, -3.28, 38.54], [-4.94, -6.5, 37.52], [-3.34, -2.09, 37.39], [-4.01, -0.27, 36.96], [-2.38, -5.74, 36.63], [-1.48, -3.34, 36.29], [-0.52, -0.96, 36.05], [-4.0, -6.44, 35.74], [-4.66, -4.6, 35.31], [-3.07, -0.21, 35.18], [-2.39, -3.44, 33.99], [-3.36, -6.27, 33.86], [-4.01, -4.43, 33.44], [-4.94, -2.69, 33.13], [-4.0, -0.3, 32.83], [-5.63, -5.13, 32.54], [-1.45, -3.38, 32.23], [-2.1, -1.55, 31.8], [-3.07, -4.38, 31.67], [-4.94, -0.39, 30.48], [-5.91, -3.22, 30.35], [-1.45, -1.38, 29.92], [-4.94, -6.86, 29.62], [-4.0, -4.46, 29.32], [-3.07, -2.07, 29.03], [-4.0, -0.33, 28.72], [-2.1, -5.71, 28.29], [-0.51, -1.33, 28.16], [-4.94, -4.55, 26.97], [-3.36, -0.17, 26.84], [-6.56, -5.55, 26.41], [-2.37, -3.79, 26.09], [-1.42, -1.41, 25.86], [-3.07, -6.24, 25.51], [-4.0, -4.49, 25.22], [-4.6, -2.63, 24.74], [-5.62, -5.47, 24.64], [-2.29, -1.55, 23.4], [-3.37, -4.37, 23.33], [-3.9, -2.51, 22.88], [-4.83, -0.71, 22.56], [-6.5, -5.44, 22.3], [-5.43, -3.1, 21.87], [-1.34, -1.36, 21.68], [-4.87, -6.88, 21.23], [-2.71, -2.79, 21.14]], "relaxed_positions_A": [[-5.11, -0.19, 7.26], [-3.83, -0.85, 7.04], [-3.83, -1.81, 8.26], [-5.11, -2.69, 8.28], [-5.11, -3.61, 9.6], [-3.83, -0.9, 9.59], [-3.83, -1.81, 10.86], [-5.11, -2.71, 10.86], [-5.11, 0.0, 12.13], [-3.83, -0.9, 12.13], [-3.83, -1.81, 13.41], [-5.11, -2.71, 13.41], [-5.11, -3.61, 14.69], [-3.83, -0.9, 14.69], [-3.83, -1.81, 15.96], [-5.11, -2.71, 15.96], [-5.1, -3.63, 17.22], [-3.84, -0.9, 17.23], [-3.84, -1.81, 18.54], [-5.12, -2.72, 18.53], [-5.13, -3.82, 19.61], [-3.85, -0.83, 19.74], [-2.55, -0.19, 7.26], [-1.28, -0.85, 7.04], [-1.28, -1.81, 8.26], [-2.55, -2.69, 8.28], [-2.55, -3.61, 9.6], [-1.28, -0.9, 9.59], [-1.28, -1.81, 10.86], [-2.55, -2.71, 10.86], [-2.55, 0.0, 12.13], [-1.28, -0.9, 12.13], [-1.28, -1.81, 13.41], [-2.55, -2.71, 13.41], [-2.55, -3.61, 14.69], [-1.28, -0.9, 14.69], [-1.28, -1.81, 15.96], [-2.55, -2.71, 15.96], [-2.56, -3.62, 17.24], [-1.28, -0.91, 17.23], [-1.29, -1.86, 18.49], [-2.57, -2.7, 18.53], [-2.62, -3.66, 19.8], [-1.23, -0.89, 19.68], [-5.11, -3.8, 7.26], [-3.83, -4.46, 7.04], [-3.83, -5.42, 8.26], [-5.11, -6.3, 8.28], [-2.55, -0.0, 9.6], [-3.83, -4.51, 9.59], [-3.83, -5.42, 10.86], [-5.11, -6.32, 10.86], [-5.11, -3.61, 12.13], [-3.83, -4.51, 12.13], [-3.83, -5.42, 13.41], [-5.11, -6.32, 13.41], [-2.55, 0.0, 14.69], [-3.83, -4.51, 14.69], [-3.83, -5.42, 15.96], [-5.11, -6.32, 15.96], [-5.12, -7.21, 17.25], [-3.83, -4.51, 17.22], [-3.85, -5.39, 18.56], [-5.1, -6.29, 18.56], [-2.56, -0.03, 19.81], [-3.86, -4.49, 19.79], [-2.55, -3.8, 7.26], [-6.38, -4.46, 7.04], [-6.38, -5.42, 8.26], [-2.55, -6.3, 8.28], [-5.11, -0.0, 9.6], [-6.38, -4.51, 9.59], [-6.38, -5.42, 10.86], [-2.55, -6.32, 10.86], [-2.55, -3.61, 12.13], [-6.38, -4.51, 12.13], [-6.38, -5.42, 13.41], [-2.55, -6.32, 13.41], [-5.11, 0.0, 14.69], [-6.38, -4.51, 14.69], [-6.38, -5.42, 15.96], [-2.55, -6.32, 15.96], [-5.11, -0.01, 17.2], [-6.38, -4.52, 17.24], [-6.39, -5.4, 18.56], [-2.57, -6.28, 18.51], [-5.06, -0.16, 19.46], [-6.42, -4.49, 19.8], [-5.03, -2.4, 40.96], [-6.13, -5.18, 40.88], [-1.43, -3.47, 40.26], [-2.39, -1.68, 40.2], [-4.15, -6.36, 39.87], [-3.16, -4.03, 39.47], [-4.04, -2.24, 39.26], [-4.67, -0.37, 38.85], [-5.62, -3.23, 38.54], [-4.95, -6.45, 37.51], [-3.36, -2.03, 37.39], [-4.03, -0.21, 36.96], [-2.4, -5.69, 36.63], [-1.5, -3.28, 36.29], [-0.53, -0.9, 36.04], [-4.02, -6.38, 35.74], [-4.67, -4.54, 35.31], [-3.08, -0.16, 35.18], [-2.4, -3.38, 33.99], [-3.37, -6.22, 33.86], [-4.02, -4.38, 33.43], [-4.95, -2.63, 33.13], [-4.02, -0.24, 32.83], [-5.64, -5.07, 32.53], [-1.46, -3.33, 32.23], [-2.12, -1.49, 31.8], [-3.08, -4.32, 31.67], [-4.96, -0.33, 30.48], [-5.92, -3.16, 30.35], [-1.47, -1.32, 29.92], [-4.95, -6.8, 29.62], [-4.02, -4.41, 29.32], [-3.09, -2.02, 29.02], [-4.02, -0.27, 28.72], [-2.12, -5.66, 28.29], [-0.53, -1.27, 28.16], [-4.96, -4.5, 26.97], [-3.37, -0.11, 26.84], [-6.57, -5.49, 26.41], [-2.4, -3.75, 26.11], [-1.43, -1.36, 25.81], [-3.09, -6.19, 25.54], [-4.02, -4.45, 25.22], [-4.61, -2.6, 24.73], [-5.64, -5.42, 24.65], [-2.3, -1.53, 23.42], [-3.37, -4.33, 23.36], [-3.9, -2.49, 22.86], [-4.85, -0.7, 22.59], [-6.53, -5.43, 22.26], [-5.44, -3.08, 21.88], [-1.36, -1.35, 21.68], [-4.87, -6.86, 21.25], [-2.7, -2.79, 21.19]], "largest_force_eV_per_A": 0.236}, "run_times": ["structure search with the learned potential PET-MAD and D3 (142 atoms): 454 s on 16 vCPUs (AMD EPYC).", "r²SCAN+rVV10 potentials and edges of a bulk crystal in our DFT code, 2 runs (2 to 9 atoms): 5 s each on 16 vCPUs (AMD EPYC).", "HSE06 band edges of a bulk crystal in our DFT code, 2 runs (2 to 9 atoms): 6 to 9 s each on 16 vCPUs (AMD EPYC).", "r²SCAN+rVV10 relaxation of a slab in our DFT code, 3 runs (54 to 142 atoms): 73 to 1,638 s each on 16 vCPUs (Intel Xeon).", "r²SCAN+rVV10 single point of a slab in our DFT code, 3 runs (54 to 142 atoms): 58 to 256 s each on 16 vCPUs (Intel Xeon)."]}